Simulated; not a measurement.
{"series": "Adsorption of compounds of Hf on TiN(111), with a full layer of NH in the places of the next N", "what_changes": "the ligands", "about": "These values are gathered from the members' own records, and the series may have further members that aren't given here. A pair of members is compared in the methods that have both. The methods disagree on it if two put it in opposite orders, each by more than any stated margin, and it's otherwise too close to tell if one is within that margin. Signs are counted likewise. A percentage is null where the mean size is within the margin. Agreement between methods doesn't show that they're right.", "quantities": [{"quantity": "adsorption energy, in eV", "methods_and_checks": ["Plane-wave PAW DFT, with one adsorbate in a periodic slab's cell. A learned potential proposed the poses, r²SCAN+rVV10 relaxed the best, and the other functionals took its lowest structure, which they relaxed again on metals and left as it was elsewhere, so another form may be lower in them. Each value is for the lowest structure found in which the adsorbate stays whole, counted from the clean slab and the free adsorbate, and is negative for binding. A member that reacted in every start, or in effect in its lowest structure, is missing. Reactions weren't searched for and no barrier was calculated, so a member with no remark on a lower product may be only metastable too. Members can also differ in their cell, as each one's coverage shows, and unlike surfaces in their slab's thickness and in how fully they're ended."], "members": [{"member": "HfF4", "note": "1.1 per nm²; Hf bonded to the surface's N at 2.35 Å, hydrogen-bonded; its class is unchecked against measurements", "r²SCAN+rVV10": -1.46, "rev-vdW-DF2": -1.07, "vdW-DF2": -0.58}, {"member": "HfCl4", "note": "1.1 per nm²; Hf bonded to the surface's N at 2.28 Å, hydrogen-bonded; its class is unchecked against measurements", "r²SCAN+rVV10": -1.57, "rev-vdW-DF2": -1.31, "vdW-DF2": -0.56}, {"member": "HfBr4", "note": "1.1 per nm²; Hf bonded to the surface's N at 2.26 Å, hydrogen-bonded; its class is unchecked against measurements", "r²SCAN+rVV10": -1.68, "rev-vdW-DF2": -1.45, "vdW-DF2": -0.55}, {"member": "HfI4", "note": "1.1 per nm²; Hf bonded to the surface's N at 2.24 Å, hydrogen-bonded; its class is unchecked against measurements", "r²SCAN+rVV10": -1.91, "rev-vdW-DF2": -1.71, "vdW-DF2": -0.58}, {"member": "Hf(OMe)4", "note": "1.1 per nm²; Hf bonded to the surface's N at 2.38 Å, hydrogen-bonded; counted from the monomer, though its vapour can be largely dimers; its class is unchecked against measurements", "r²SCAN+rVV10": -1.13, "rev-vdW-DF2": -0.83, "vdW-DF2": -0.35}, {"member": "HfCp2Cl2", "note": "1.1 per nm²; hydrogen-bonded; its class is unchecked against measurements", "r²SCAN+rVV10": -0.85, "rev-vdW-DF2": -0.71, "vdW-DF2": -0.71}, {"member": "HfCp2Me2", "note": "1.1 per nm²; no bond to the surface; its class is unchecked against measurements", "r²SCAN+rVV10": -0.79, "rev-vdW-DF2": -0.67, "vdW-DF2": -0.68}, {"member": "Hf(OEt)4", "note": "0.7 per nm²; Hf bonded to the surface's N at 2.38 Å, hydrogen-bonded; counted from the monomer, though its vapour can be largely dimers; its class is unchecked against measurements", "r²SCAN+rVV10": -1.37, "rev-vdW-DF2": -1.03, "vdW-DF2": -0.51}, {"member": "Hf(MeCp)2Me(OMe)", "note": "0.7 per nm²; no bond to the surface; its class is unchecked against measurements", "r²SCAN+rVV10": -0.87, "rev-vdW-DF2": -0.72, "vdW-DF2": -0.75}, {"member": "Hf(NMe2)4", "note": "0.7 per nm²; no bond to the surface; its class is unchecked against measurements", "r²SCAN+rVV10": -0.87, "rev-vdW-DF2": -0.71, "vdW-DF2": -0.73}, {"member": "HfCp(NMe2)3", "note": "0.7 per nm²; no bond to the surface; its class is unchecked against measurements", "r²SCAN+rVV10": -0.88, "rev-vdW-DF2": -0.72, "vdW-DF2": -0.72}, {"member": "Hf(OiPr)4", "note": "0.7 per nm²; Hf bonded to the surface's N at 2.36 Å, hydrogen-bonded; counted from the monomer, though its vapour can be largely dimers; its class is unchecked against measurements", "r²SCAN+rVV10": -1.52, "rev-vdW-DF2": -1.15, "vdW-DF2": -0.68}, {"member": "Hf(NEtMe)4", "note": "0.7 per nm²; no bond to the surface; its class is unchecked against measurements", "r²SCAN+rVV10": -0.97, "rev-vdW-DF2": -0.82, "vdW-DF2": -0.87}, {"member": "Hf(OtBu)4", "note": "0.7 per nm²; no bond to the surface; its class is unchecked against measurements", "r²SCAN+rVV10": -1.07, "rev-vdW-DF2": -0.89, "vdW-DF2": -0.95}, {"member": "Hf(NEt2)4", "note": "0.7 per nm²; no bond to the surface; its class is unchecked against measurements", "r²SCAN+rVV10": -1.09, "rev-vdW-DF2": -0.88, "vdW-DF2": -0.89}], "agreement": {"margin": 0.05, "all methods": {"on_each_member's_sign": {"agree": 15, "disagree": 0}, "on_each_pair's_order": {"agree": 25, "disagree": 54, "too_close_to_tell": 26}}, "rev-vdW-DF2 against r²SCAN+rVV10": {"on_each_member's_sign": {"agree": 15, "disagree": 0}, "on_each_pair's_order": {"agree": 89, "disagree": 1, "too_close_to_tell": 15}, "mean_difference": 0.224, "mean_absolute_difference_as_percent_of_the_mean_size": 18.6, "mean_absolute_difference_in_changes_between_members_as_percent_of_their_mean_size": 24.6}, "vdW-DF2 against r²SCAN+rVV10": {"on_each_member's_sign": {"agree": 15, "disagree": 0}, "on_each_pair's_order": {"agree": 27, "disagree": 53, "too_close_to_tell": 25}, "mean_difference": 0.528, "mean_absolute_difference_as_percent_of_the_mean_size": 43.9, "mean_absolute_difference_in_changes_between_members_as_percent_of_their_mean_size": 122.7}}}]}